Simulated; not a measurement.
{"capacitor": "A film of polar (Pca2₁) Hf₀.₅Zr₀.₅O₂ (111), 6 cation planes thick, at the polar bulk's lattice, between Rh(111) electrodes, polarised upwards, with one O vacancy just above cation plane 5 (by its place in the cubic fluorite), on a site that is fourfold in the bulk", "model": "It's a periodic stack at 0 K, which starts as one domain with abrupt, coherent interfaces, though the search may move their outermost anions. One slab of the electrode joins the film's top to the next image's bottom, which shorts the capacitor. The cell's area is 45.3 Å², each plane has 4 of the film's cations, and the electrodes are strained onto it. The alloy is one ordered arrangement, with the same composition in every layer, so its gap can differ from a random alloy's. Unless a change is named, the film starts stoichiometric, with each face ending in a whole plane of O, one for each outermost cation. Its polar axis is at about 55° to its normal. Polarisation is counted from the cubic fluorite's, with every O kept between its two planes of cations.", "method": "Plane-wave PAW DFT in VASP 6.6.1 at 520 eV, with 4 irreducible k-points, Gaussian smearing of 0.15 eV and no spin. For each face the learned potential PET-MAD proposed structures, from a basin-hopping search of the registry and the outermost atoms' places, at one orientation of the electrode. Where it found several low ones, they were ranked by three DFT steps each, in a film of 4 cation planes whose middle was held as in the bulk. The whole stack's atoms and its third cell vector were then relaxed in r²SCAN+rVV10, with PET-MAD proposing the steps. Every other method is a single point on that structure. In that relaxed stack PET-MAD tried 2 anions to take. After three DFT steps its best starts had 0.00 eV, 0.29 eV and 0.32 eV (from the unrelaxed site) over the one that was relaxed in r²SCAN+rVV10, as a neutral cell. The defect repeats every 45 Å² (2.2×10¹⁴ cm⁻²), with its nearest image 7.1 Å away. A defect can trade electrons with the electrodes, and a charged one is then a sheet of charge, which can cost more than a dilute one would. The O goes to O₂ at 0 K, with no zero-point energy or correction of the molecule's binding. Where atoms took each other's sites, the defect is given where it ended. The emptied site is carried with the cation planes beside it. The bands' shifts are those of the electrostatic potential at the cations. A barrier is the distance from the Fermi level to the film's band edge, extrapolated to its outermost cations along the straight line of the electrostatic potential at its middle's atoms, whose slope is the field. In a polar (001) fluorite that line is fitted with a tail from each face, which falls to 31% a plane, so its field is the one that the middle would have without the faces' distortions. r²SCAN+rVV10's edges are those of a crystal that repeats the film's middle, on a Γ-centred mesh and without spin–orbit coupling. A layer's offset is null where it lacks a fifth or more of the bulk's anions.", "known_errors": "These energies have no measured values to be checked against. Faces of nearly the same energy can have very different barriers, and the search can miss a lower one. Between HfO₂, Hf₀.₅Zr₀.₅O₂ and ZrO₂ on one electrode, beyond the usual shift between those films, 30% of the barriers differed by over 0.25 eV (14% of their mean), and the worst by 2.5 eV, which can reverse the change on switching. So such a difference may come from the face that was found, and not from the film or electrode.", "numerical_checks": "The relaxation took 5 DFT points, and left a largest force of 0.023 eV/Å. A single point with spin ended with no moment over 0.05 µB.", "the_film's_bulk": {"lattice": "stress-free", "atoms_in_its_cell": 12, "that_cell's_r²SCAN+rVV10_edges_A": [5.245, 5.035, 5.057], "angles_deg": [90.0, 90.0, 90.0], "gaps_eV": {"r²SCAN+rVV10": 4.59, "PBEsol": 4.03, "LDA": 3.97, "RPBE": 4.14, "TASK": 5.33, "HSE06": 5.75}, "the_polar_phase's_r²SCAN+rVV10_polarisation_across_the_film_uC_per_cm2": 31.9, "its_PBEsol_optical_permittivity": 5.31}, "the_electrodes": {"crystal": "fcc Rh", "face": "Rh(111)", "r²SCAN+rVV10_bulk_a_b_c_A": [3.795, 3.795, 3.795], "principal_strains_to_fit_the_film_percent": [3.2, 0.5], "atomic_planes": 5, "atoms_in_its_first_plane": {"Rh": 7}}, "energy_to_make_it_eV": {"r²SCAN+rVV10": 5.83, "PBEsol": 5.36, "LDA": 5.85, "RPBE": 4.82, "the_methods_agree_in_sign": "yes", "PBEsol_on_a_finer_k-mesh": 5.35}, "without_the_defect": {"outcome": "It stays polar, with 105% of the bulk's polarisation across its middle.", "r²SCAN+rVV10_barriers_at_the_bottom_and_top_eV": {"for_electrons": [2.06, 2.16], "for_holes": [2.53, 2.43]}, "r²SCAN+rVV10_upward_field_MV_per_cm": 0.7}, "r²SCAN+rVV10_surroundings": {"the_emptied_site": {"height_above_the_bottom_cation_plane_A": 12.73, "its_nearest_atoms_before_A": "Zr 2.14; Zr 2.18; Hf 2.20; Hf 2.23; O 2.53; O 2.54; O 2.55; O 2.62", "and_after_A": "O 2.22; O 2.23; O 2.25; Hf 2.32; Zr 2.35; Zr 2.40; Hf 2.42; O 2.44"}, "electrons_that_the_electrode's_own_atoms_gain_at_the_bottom_and_top_by_Bader": [0.11, 0.52], "cation_planes_from_the_bottom": {"height_A": [0.0, 2.97, 5.92, 8.87, 11.8, 14.88], "cations'_offset_above_their_layer's_anions_A": [0.1, 0.14, 0.14, 0.15, 0.14, 0.48], "that_offset_in_the_bulk_A": [0.17, 0.17, 0.17, 0.17, 0.17, 0.17], "states_at_the_Fermi_level_per_eV_and_cation": [0.055, 0.0033, 0.00019, 0.00043, 0.0054, 0.1], "cations'_mean_Bader_charge_e": [2.59, 2.67, 2.67, 2.67, 2.64, 2.43], "that_offset_without_the_defect_A": [0.14, 0.18, 0.18, 0.18, 0.17, 0.23], "the_defect's_shift_of_the_bands_against_the_Fermi_level_eV": [-0.14, -0.29, -0.49, -0.72, -0.53, -0.19]}}, "r²SCAN+rVV10_structure": {"formula": "O47Hf12Zr12Rh35", "cell_A": [[-3.486, 6.227, 0.0], [-7.27, 0.0, 0.0], [1.476, -2.345, 28.908]], "only_these_atoms_are_printed": "those within 4.5 Å of the defect", "the_emptied_site_x_y_z_A": [-1.44, 1.49, 12.73], "atoms_x_y_z_A": "Hf -8.60 3.39 9.03; O -3.11 2.15 9.41; O -6.63 3.29 9.80; O -7.59 0.63 10.74; O -4.21 3.94 10.77; O -2.88 0.22 11.14; O -8.73 3.19 11.29; O -5.10 1.32 11.37; Hf -3.29 2.26 11.57; Zr -6.77 2.35 11.71; Zr -8.26 5.42 11.94; Hf -4.73 5.42 12.01; O -6.51 4.32 12.48; O -10.07 5.33 12.78; O -3.98 3.01 13.26; O -6.73 1.97 13.69; O -4.15 0.11 13.72; O -5.00 5.93 14.04; O -8.47 3.74 14.42; Zr -3.16 4.41 14.77; Hf -4.95 1.61 14.81; Hf -6.76 4.78 14.83; Zr -1.00 1.56 15.09; O -2.99 2.09 15.33; O -6.43 0.22 15.37"}, "notes_on_the_results": {"doubts": ["At one face or both, the electrode's atoms moved by a median of up to 0.4 Å against the film, so the energy includes its sliding or rearranging."]}, "run_times": ["r²SCAN+rVV10 relaxation of the film's bulk crystal in VASP (12 atoms): 830 s on 32 vCPUs (AMD EPYC).", "r²SCAN+rVV10, PBEsol, LDA, RPBE, TASK band edges of the film's bulk crystal in VASP (12 atoms): 117 s on 32 vCPUs (AMD EPYC).", "HSE06 band edges of the film's bulk crystal in VASP (12 atoms): 3,415 s on 32 vCPUs (AMD EPYC).", "r²SCAN+rVV10 Berry phases and PBEsol optical permittivity of the film's bulk crystal in VASP (12 atoms): 938 s on 32 vCPUs (AMD EPYC).", "r²SCAN+rVV10 relaxation of an electrode's bulk crystal in VASP (4 atoms): 387 s on 16 vCPUs (AMD EPYC).", "r²SCAN+rVV10 relaxation and single points of a molecule in VASP (2 atoms): 313 s on 16 vCPUs (AMD EPYC).", "search for an interface's structure with the learned potential PET-MAD, 2 runs (71 atoms): 302 to 363 s each on 32 vCPUs (AMD EPYC).", "first relaxation of a capacitor with the learned potential PET-MAD, 7 runs (83 to 107 atoms): 12 to 28 s each on 8 vCPUs (AMD EPYC, Intel Xeon).", "r²SCAN+rVV10 relaxation of a capacitor in VASP, with steps from PET-MAD, 11 runs (83 to 107 atoms): 909 to 2,748 s each on 32 vCPUs (AMD EPYC, Intel Xeon).", "search for a defect's site with the learned potential PET-MAD (107 atoms): 144 s on 32 vCPUs (AMD EPYC).", "r²SCAN+rVV10 single point of a capacitor in VASP, with Bader charges by critic2, 2 runs (106 to 107 atoms): 720 to 840 s each on 32 vCPUs (AMD EPYC, Intel Xeon).", "PBEsol, LDA, RPBE single points of a capacitor in VASP, 2 runs (106 to 107 atoms): 1,074 to 1,217 s each on 32 vCPUs (AMD EPYC).", "PBEsol single point of a capacitor in VASP, 2 runs (106 to 107 atoms): 571 to 904 s each on 32 vCPUs (Intel Xeon).", "r²SCAN+rVV10 single point of a capacitor with spin in VASP, 2 runs (106 to 107 atoms): 1,524 to 2,887 s each on 32 vCPUs (Intel Xeon).", "TASK single point of a capacitor in VASP (107 atoms): 729 s on 32 vCPUs (Intel Xeon).", "r²SCAN+rVV10 band edges and Berry phase of a crystal that repeats the film's middle in VASP (12 atoms): 97 s on 32 vCPUs (AMD EPYC)."]}